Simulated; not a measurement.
{"formula": "LaNi5Al7", "space_group": "Imm2", "property": "Bader charges", "method": {"name": "r²SCAN, with Bader's analysis of the density", "program": "our DFT code", "known_error": "In our tests on over 100 crystals, our DFT code's and VASP's mean charges of an element differed by 0.01 e in the median, and by about 0.3 e at most, in perchlorates, where our DFT code's match a calculation with all the electrons."}, "notes": ["Sites are numbered by element in the order of the structure's list, and are given only where an element's atoms differ by 0.05 e or more.", "A Bader charge is not an oxidation state: in a salt it's usually smaller, and in an alloy it also counts how the atoms share the space.", "Our own script averages the atoms' charges, and gives any maximum of the density on a bond between two like atoms of a non-metal or metalloid to those atoms.", "Electrons between the atoms, as in an electride, count as an atom's unless the density has a maximum there."], "values": {"mean_charges_e": {"La": 1.22, "Ni": -1.62, "Al": 0.98}, "charges_of_unlike_sites_e": {"Ni1": -1.14, "Ni2": -1.74, "Al1": 0.8, "Al2": 0.77, "Al3": 1.19, "Al4": 1.07, "Al5": 0.99}, "mean_basin_volumes_Å3": {"La": 19.8, "Ni": 18.2, "Al": 10.7}}, "structure": {"cell": {"a": 4.973, "b": 8.732, "c": 8.556}, "sites": [["La", "2a", 0, 0, 0], ["Ni", "2b", 0, 0.5, 0.2746], ["Ni", "8e", 0.2485, 0.2584, 0.7571], ["Al", "2a", 0, 0, 0.3537], ["Al", "2a", 0, 0, 0.6612], ["Al", "2b", 0, 0.5, 0.737], ["Al", "4d", 0, 0.2847, 0.4983], ["Al", "4d", 0, 0.3483, 0.0253]], "relaxed_in": "r²SCAN", "starting_structure": "a guess, made by putting other elements into a known structure and scaling its cell"}, "ground_state": {"method": "r²SCAN", "program": "our DFT code", "energy_above_hull_meV_per_atom": 112, "magnetic_order": "none"}, "run_times": {"this_property": ["Our DFT code, r²SCAN single point with Bader charges (13 atoms, 500 k-points): 23 s on 16 vCPUs (AMD EPYC)."]}}